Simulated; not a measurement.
{"formula": "Y3SbO3", "space_group": "C2/m", "property": "infrared spectrum", "method": {"name": "r²SCAN, from the harmonic vibrations at Γ and the Born charges", "program": "dft", "known_error": "In our tests of r²SCAN on 200 measured infrared and Raman lines of 41 crystals, half of the frequencies were within 1.6% and nine in ten within 7%, soft ones worst, but no intensity was compared with a measurement."}, "notes": ["By symmetry, the optical modes are 14Ag + 7Bg, seen in Raman spectra alone; and 6Au + 12Bu, seen in infrared spectra alone.", "Only a few kinds of bond are examined in naming a mode's motion, so it may also stretch others.", "The lines are at their harmonic, transverse frequencies. Stability away from Γ wasn't calculated. Intensities are areas, averaged over directions and for a mole of the formula as it's written. A relative one has the largest as 100, and is null where symmetry forbids the line. Brackets give the direction of the field that is absorbed. Only the main shares of the kinetic energy are given.", "The values leave out spin–orbit coupling."], "caution": "Some of these results are doubtful; see the notes after them.", "values": {"infrared_active_lines": 18, "strongest_line_cm-1": 359, "its_intensity_km_per_mol": 1899, "total_intensity_km_per_mol": 7723, "highest_polar_longitudinal_frequency_cm-1": 590, "lines": [{"frequency_cm-1": 65, "symmetry": "Ag", "relative_intensity": null, "raman_active": true, "kinetic_energy": "Y 62%, Sb 34%"}, {"frequency_cm-1": 76, "symmetry": "Bg", "relative_intensity": null, "raman_active": true, "kinetic_energy": "Sb 80%, Y 17%"}, {"frequency_cm-1": 96, "symmetry": "Au (∥ b)", "relative_intensity": 0, "raman_active": false, "kinetic_energy": "Y 87%"}, {"frequency_cm-1": 98, "symmetry": "Bu (⊥ b)", "relative_intensity": 4, "raman_active": false, "kinetic_energy": "Y 86%"}, {"frequency_cm-1": 101, "symmetry": "Ag", "relative_intensity": null, "raman_active": true, "kinetic_energy": "Y 75%, Sb 19%"}, {"frequency_cm-1": 106, "symmetry": "Au (∥ b)", "relative_intensity": 14, "raman_active": false, "kinetic_energy": "Sb 67%, Y 31%"}, {"frequency_cm-1": 111, "symmetry": "Bg", "relative_intensity": null, "raman_active": true, "kinetic_energy": "Y 77%, Sb 18%"}, {"frequency_cm-1": 114, "symmetry": "Ag", "relative_intensity": null, "raman_active": true, "kinetic_energy": "Sb 67%, Y 26%"}, {"frequency_cm-1": 116, "symmetry": "Bu (⊥ b)", "relative_intensity": 15, "raman_active": false, "kinetic_energy": "Y 48%, Sb 39%"}, {"frequency_cm-1": 117, "symmetry": "Bu (⊥ b)", "relative_intensity": 6, "raman_active": false, "kinetic_energy": "Sb 66%, Y 24%"}, {"frequency_cm-1": 132, "symmetry": "Ag", "relative_intensity": null, "raman_active": true, "kinetic_energy": "Y 61%, Sb 33%"}, {"frequency_cm-1": 138, "symmetry": "Au (∥ b)", "relative_intensity": 0, "raman_active": false, "kinetic_energy": "Y 95%"}, {"frequency_cm-1": 142, "symmetry": "Ag", "relative_intensity": null, "raman_active": true, "kinetic_energy": "Y 53%, Sb 32%"}, {"frequency_cm-1": 146, "symmetry": "Bg", "relative_intensity": null, "raman_active": true, "kinetic_energy": "Y 95%"}, {"frequency_cm-1": 151, "symmetry": "Bu (⊥ b)", "relative_intensity": 9, "raman_active": false, "kinetic_energy": "Y 40%, O 34%, Sb 26%"}, {"frequency_cm-1": 153, "symmetry": "Bg", "relative_intensity": null, "raman_active": true, "kinetic_energy": "Y 98%"}, {"frequency_cm-1": 164, "symmetry": "Bu (⊥ b)", "relative_intensity": 6, "raman_active": false, "kinetic_energy": "Y 88%"}, {"frequency_cm-1": 170, "symmetry": "Ag", "relative_intensity": null, "raman_active": true, "kinetic_energy": "Y 74%, O 17%"}, {"frequency_cm-1": 198, "symmetry": "Bu (⊥ b)", "relative_intensity": 9, "raman_active": false, "kinetic_energy": "Y 81%, O 19%"}, {"frequency_cm-1": 206, "symmetry": "Ag", "relative_intensity": null, "raman_active": true, "kinetic_energy": "Y 71%, O 25%"}, {"frequency_cm-1": 225, "symmetry": "Ag", "relative_intensity": null, "raman_active": true, "kinetic_energy": "Y 96%"}, {"frequency_cm-1": 254, "symmetry": "Bu (⊥ b)", "relative_intensity": 19, "raman_active": false, "kinetic_energy": "O 63%, Y 36%"}, {"frequency_cm-1": 282, "symmetry": "Bu (⊥ b)", "relative_intensity": 19, "raman_active": false, "kinetic_energy": "Y 51%, O 49%"}, {"frequency_cm-1": 296, "symmetry": "Ag", "relative_intensity": null, "raman_active": true, "kinetic_energy": "Y 56%, O 43%"}, {"frequency_cm-1": 338, "symmetry": "Ag", "relative_intensity": null, "raman_active": true, "kinetic_energy": "O 89%"}, {"frequency_cm-1": 359, "symmetry": "Au (∥ b)", "relative_intensity": 100, "raman_active": false, "kinetic_energy": "O 88%", "motion": "stretches Y–O"}, {"frequency_cm-1": 374, "symmetry": "Ag", "relative_intensity": null, "raman_active": true, "kinetic_energy": "O 96%", "motion": "stretches Y–O"}, {"frequency_cm-1": 379, "symmetry": "Au (∥ b)", "relative_intensity": 21, "raman_active": false, "kinetic_energy": "O 90%", "motion": "stretches Y–O"}, {"frequency_cm-1": 389, "symmetry": "Bg", "relative_intensity": null, "raman_active": true, "kinetic_energy": "O 96%", "motion": "stretches Y–O"}, {"frequency_cm-1": 393, "symmetry": "Bg", "relative_intensity": null, "raman_active": true, "kinetic_energy": "O 93%", "motion": "stretches Y–O"}, {"frequency_cm-1": 399, "symmetry": "Bu (⊥ b)", "relative_intensity": 81, "raman_active": false, "kinetic_energy": "O 93%", "motion": "stretches Y–O"}, {"frequency_cm-1": 413, "symmetry": "Ag", "relative_intensity": null, "raman_active": true, "kinetic_energy": "O 96%", "motion": "stretches Y–O"}, {"frequency_cm-1": 414, "symmetry": "Au (∥ b)", "relative_intensity": 0, "raman_active": false, "kinetic_energy": "O 95%", "motion": "stretches Y–O"}, {"frequency_cm-1": 417, "symmetry": "Bu (⊥ b)", "relative_intensity": 62, "raman_active": false, "kinetic_energy": "O 90%", "motion": "stretches Y–O"}, {"frequency_cm-1": 469, "symmetry": "Bg", "relative_intensity": null, "raman_active": true, "kinetic_energy": "O 98%", "motion": "stretches Y–O"}, {"frequency_cm-1": 475, "symmetry": "Bu (⊥ b)", "relative_intensity": 23, "raman_active": false, "kinetic_energy": "O 97%", "motion": "stretches Y–O"}, {"frequency_cm-1": 485, "symmetry": "Ag", "relative_intensity": null, "raman_active": true, "kinetic_energy": "O 92%", "motion": "stretches Y–O"}, {"frequency_cm-1": 528, "symmetry": "Bu (⊥ b)", "relative_intensity": 16, "raman_active": false, "kinetic_energy": "O 94%", "motion": "stretches Y–O"}, {"frequency_cm-1": 540, "symmetry": "Ag", "relative_intensity": null, "raman_active": true, "kinetic_energy": "O 98%", "motion": "stretches Y–O"}]}, "structure": {"cell": {"a": 13.067, "b": 3.856, "c": 11.702, "beta": 118.43}, "sites": [["Y", "4i", 0.1204, 0, 0.4419], ["Y", "4i", 0.1285, 0, 0.9009], ["Y", "4i", 0.3431, 0, 0.793], ["Sb", "4i", 0.3813, 0, 0.3189], ["O", "4i", 0.0629, 0, 0.1924], ["O", "4i", 0.3108, 0, 0.5913], ["O", "4i", 0.3363, 0, 0.9851]], "relaxed_in": "r²SCAN", "starting_structure": "a guess, made by putting other elements into another crystal's structure, and relaxing or resizing it with learned potentials"}, "ground_state": {"method": "r²SCAN", "program": "dft", "energy_above_hull_meV_per_atom": 39, "magnetic_order": "none"}, "notes_on_the_results": {"notes": ["The second strongest line, at 399 cm⁻¹, is 81% as strong as the strongest, so a small error could make them change places.", "The Born charges, as means over directions and each element's atoms, are 4.10 for Y, −2.91 for Sb and −3.13 for O. A line's dipole needn't follow from the mean Born charges, since their principal values run from 3.01 to 4.99 for Y, from −4.06 to −2.15 for Sb and from −4.69 to −1.99 for O.", "The remaining notes are on the crystal's structure and ground state.", "At its size, the gap in r²SCAN is typically 20 to 40% too narrow, by our tests, and can be under half the real one."]}, "run_times": {"this_property": ["r²SCAN DFPT Γ-point phonons, permittivity and Born charges with their ground state (14 atoms, 108 k-points, 432-point k-mesh for the density and further k-points of its own for the field's response): 4.4 min on 16 vCPUs (Intel Xeon)."]}}